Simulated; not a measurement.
{"material": "Fm-3m Co(100) on Pnma CaTiO₃(010)", "family": "metals on semiconductors and insulators", "design": {"substrate": "CaTiO3", "film": "Co Fm-3m", "fit": 1}, "method": "One abrupt interface between two stoichiometric slabs in vacuum, at 0 K, with the film strained to the substrate. Indices are on the axes of each space group's standard setting. Each crystal was relaxed beforehand in r²SCAN+rVV10 in VASP. The learned potential PET-MAD ranked its faces and endings, and with D3 chose the arrangement, and but for magnetic metals and some other magnets set the film's thinning and inner displacements and each slab's far face, which DFT holds as they are. r²SCAN+rVV10 in our DFT code (PAW, 480 eV, dipole correction) relaxed up to 6 Å on each side of the interface, and the same atoms of each slab alone, for up to three pairs of endings. The values are those of the pair with the highest work of separation less the cost of its two cuts, which is the potential's less what the bare slabs gain in DFT. Band edges are those of the unstrained bulk crystals in HSE06, plus any spin–orbit shift from r²SCAN in VASP, lined up by the atoms' potentials in each slab's middle, and followed to the interface along any field there.", "check_against_measurements": {"summary": "The barriers were compared with published measurements on 249 pairs, whatever face was measured and with a pair's two barriers related by its measured gap, and were 0.45 eV off for electrons and 0.53 for holes (root mean square), with the largest misses on wide gaps. Their differences between two substrates under one metal beat predicting none, though for electrons only narrowly without the gaps of over 5 eV, but those between two metals on one substrate didn't: they were 0.44 eV off against 0.38, though 70% of those measured at 0.2 eV or more had the right sign. The works were compared with those of 62 pairs, mostly from liquid drops on ceramics or glass and then raised by 28% (the median by which the solid metals' calculated surface energies exceed their liquids' measured surface tensions), and were 0.76 J/m² too high on average, most of all on nitrides, SiC and diamond, and their differences were worse than predicting none (1.04 against 0.54 J/m²). The dipole is unchecked. Where two metals' barriers were calculated to differ by 0.65 eV or more, the measured difference was typically a third of that, so a ranking of metals is the calculation's, and may not hold in real contacts. The 25 electron barriers that were calculated at 0.6 eV or less, with 1.5 eV or more for holes, were 0.5 eV too low on average. About a fifth of the library was added after this comparison: most of its magnets, ordered alloys and semimetals, every crystal of over 24 atoms, and those with Pr, Nd or a noble gas. Eleven electron barriers with those metals, seven of them Cr's, were then 0.77 eV off, or 0.43 without Cr on BN, which was 2.2 eV too low. Three more were stopped unfinished.", "properties": {"electron barrier": {"bar": "missed, with an error in a change of substrate of 0.63 eV, against a bar of 0.40 and 1.31 for predicting no change", "least_change_taken_as_resolved": "0.65 eV"}, "hole barrier": {"bar": "missed, with an error in a change of substrate of 0.80 eV, against a bar of 0.40 and 1.71 for predicting no change", "least_change_taken_as_resolved": "0.8 eV"}}, "failed": {"a barrier's change between two metals on one substrate": "an error of 0.44 eV, against a bar of 0.40 and 0.38 for predicting no change", "work of separation": "an error in a change of 1.04 J/m², against a bar of 0.45 and 0.54 for predicting no change"}}, "warnings": ["Nothing tests how far the two crystals would react in time, or whether this interface could be grown. Other faces, endings or oxygen contents can give very different values."], "caution": "Some of these results are doubtful; see the notes after them.", "substrate": {"formula": "CaTiO3", "space_group": "Pnma", "lattice_lengths_A": [5.444, 7.62, 5.363], "face": "(010)", "cells_in_the_ending": 1, "outer_planes_before_relaxing": "O₂, Ti₂ at 0.3 Å, O₂ at 0.6 Å, Ca₂O₂ at 2.2 Å", "on_the_relaxed_bare_face": "each element's outermost atom lies at a depth of 0.0 Å for O, 0.4 Å for Ti and 2.0 Å for Ca", "hse06_gap_eV": 3.93, "r2scan_rvv10_gap_without_spin_orbit_coupling_eV": 2.82, "spin_orbit_coupling_included": false, "bare_ionisation_energy_eV": 7.66, "bare_electron_affinity_eV": 3.73}, "film": {"formula": "Co", "space_group": "Fm-3m", "lattice_lengths_A": [3.502, 3.502, 3.502], "face": "(100)", "cells_in_the_ending": 1, "outer_planes_before_relaxing": "Co, Co at 1.8 Å", "note": "The lattice lengths are the unstrained crystal's, and the bare levels the strained film's.", "bare_work_function_eV": 4.54}, "fit": "5 cells of Co(100) on 1 of CaTiO₃(010), with [031] along [001], in 29.2 Å² and 85 atoms; the film is strained by −1.7% and −3.2% in the plane and +2.7% along its normal", "values": {"electron_barrier_eV": 0.59, "hole_barrier_eV": 3.34, "work_of_separation_J_per_m2": 1.79, "shortest_distance_across_A": 1.95, "interface_dipole_eV": 0.23}, "standard_errors": {}, "definitions": {"electron_barrier_eV": "The substrate's conduction edge less the Fermi level.", "hole_barrier_eV": "The Fermi level less the substrate's valence edge.", "work_of_separation_J_per_m2": "The energy to part the interface into two relaxed slabs, with the film still strained.", "shortest_distance_across_A": "The shortest distance between an atom of the substrate and one of the film.", "interface_dipole_eV": "How far joining raises the film's levels against the substrate's, from where a common vacuum level puts them."}, "search": ["the learned potential PET-MAD, with D3's dispersion, relaxed 32 placings of 2 pairs of endings, and has a work of separation of 1.95 J/m² for this one", "CaTiO₃ ends, before relaxing and in one cell of its face, in O₂, Ti₂ at 0.3 Å, O₂ at 0.6 Å, Ca₂O₂ at 2.2 Å", "the potential has no spin, and was given Ni in place of Co", "in the search, ferromagnetic Co kept its bulk's structure throughout"], "other_endings": ["in the same DFT with CaTiO₃ ending in Ca₂O₂, O₂ at 1.6 Å, Ti₂ at 1.9 Å, O₂ at 2.2 Å, which ranks 0.64 J/m² behind: electron barrier 0.81 eV, hole barrier 3.11 eV, dipole +2.40 eV and work of separation 1.15 J/m², with a bare ionisation energy of 5.26 eV for CaTiO₃ and Co–O nearest across (its joined cell's furthest atom, of Co, moved 0.29 Å)"], "bonding": "shortest distance across 1.95 Å (Co–O, the film's atom first); contacts within 1.17 times their covalent radii and 0.7 Å of both atoms' shortest: Co–O 13.7 per nm² at 1.95–2.16 Å, Co–Ti 10.3 per nm² at 2.38–2.77 Å", "structure": {"cell_A": [[5.363, 0.0, 0.0], [0.0, 5.444, 0.0], [0.0, 0.0, 43.2]], "symbols": "Ca Ca O O O O Ti Ti O O Ca Ca O O O O Ti Ti O O Ca Ca O O O O Ti Ti O O Ca Ca O O O O Ti Ti O O Ca Ca O O O O Ti Ti O O Co Co Co Co Co Co Co Co Co Co Co Co Co Co Co Co Co Co Co Co Co Co Co Co Co Co Co Co Co Co Co Co Co Co Co", "substrate_atoms": 50, "positions_from_the_learned_potential_A": [[2.77, 0.26, 6.84], [5.28, 2.98, 6.84], [3.03, 2.59, 6.63], [5.02, 5.31, 6.63], [1.1, 1.6, 8.24], [1.59, 4.32, 8.24], [0.0, 0.05, 8.48], [2.68, 2.78, 8.48], [4.27, 3.81, 8.79], [3.78, 1.09, 8.79], [2.71, 5.23, 10.46], [5.34, 2.51, 10.46], [2.29, 2.82, 10.44], [0.4, 0.1, 10.44], [3.8, 1.14, 12.02], [4.24, 3.86, 12.02], [2.68, 2.72, 12.32], [0.0, 0.0, 12.32], [1.56, 4.3, 12.63], [1.12, 1.58, 12.63], [2.64, 0.22, 14.23], [0.04, 2.95, 14.23], [3.09, 2.62, 14.23], [4.95, 5.34, 14.23], [1.12, 1.58, 15.83], [1.56, 4.3, 15.83], [0.0, 0.0, 16.13], [2.68, 2.72, 16.13], [4.24, 3.86, 16.44], [3.8, 1.14, 16.44], [2.73, 5.22, 18.04], [5.32, 2.5, 18.04], [2.27, 2.82, 18.04], [0.41, 0.1, 18.04], [3.81, 1.14, 19.63], [4.25, 3.87, 19.65], [2.65, 2.71, 19.92], [5.35, 5.42, 19.92], [1.57, 4.3, 20.24], [1.13, 1.58, 20.24], [2.64, 0.23, 21.84], [0.03, 2.94, 21.87], [3.09, 2.58, 21.82], [4.98, 5.36, 21.83], [1.05, 1.62, 23.61], [1.61, 4.36, 23.48], [5.3, 0.04, 23.74], [2.66, 2.81, 23.67], [4.39, 3.73, 23.95], [3.68, 0.98, 23.96], [1.62, 4.9, 36.57], [1.09, 3.27, 34.78], [1.62, 4.9, 32.98], [1.09, 3.27, 31.18], [1.62, 4.9, 29.38], [1.09, 3.27, 27.59], [1.62, 4.9, 25.79], [2.7, 2.72, 36.57], [2.16, 1.09, 34.78], [2.7, 2.72, 32.98], [2.16, 1.09, 31.18], [2.7, 2.72, 29.38], [2.16, 1.09, 27.59], [2.7, 2.72, 25.79], [4.84, 3.81, 36.57], [4.3, 2.18, 34.78], [4.84, 3.81, 32.98], [4.3, 2.18, 31.18], [4.84, 3.81, 29.38], [4.3, 2.18, 27.59], [4.84, 3.81, 25.79], [0.55, 1.63, 36.57], [0.01, 5.44, 34.78], [0.55, 1.63, 32.98], [0.01, 5.44, 31.18], [0.55, 1.63, 29.38], [0.01, 5.44, 27.59], [0.55, 1.63, 25.79], [3.77, 0.54, 36.57], [3.23, 4.35, 34.78], [3.77, 0.54, 32.98], [3.23, 4.35, 31.18], [3.77, 0.54, 29.38], [3.23, 4.35, 27.59], [3.77, 0.54, 25.79]], "relaxed_positions_A": [[2.77, 0.26, 6.84], [5.28, 2.98, 6.84], [3.03, 2.59, 6.63], [5.02, 5.31, 6.63], [1.1, 1.6, 8.24], [1.59, 4.32, 8.24], [0.0, 0.05, 8.48], [2.68, 2.78, 8.48], [4.27, 3.81, 8.79], [3.78, 1.09, 8.79], [2.71, 5.23, 10.46], [5.34, 2.51, 10.46], [2.29, 2.82, 10.44], [0.4, 0.1, 10.44], [3.8, 1.14, 12.02], [4.24, 3.86, 12.02], [2.68, 2.72, 12.32], [0.0, 0.0, 12.32], [1.56, 4.3, 12.63], [1.12, 1.58, 12.63], [2.64, 0.22, 14.23], [0.04, 2.95, 14.23], [3.09, 2.62, 14.23], [4.95, 5.34, 14.23], [1.12, 1.58, 15.83], [1.56, 4.3, 15.83], [0.0, 0.0, 16.13], [2.68, 2.72, 16.13], [4.24, 3.86, 16.44], [3.8, 1.14, 16.44], [2.73, 5.22, 18.04], [5.32, 2.5, 18.04], [2.27, 2.82, 18.04], [0.41, 0.1, 18.04], [3.8, 1.14, 19.64], [4.25, 3.86, 19.65], [2.65, 2.72, 19.95], [5.35, 5.43, 19.91], [1.57, 4.31, 20.24], [1.11, 1.59, 20.24], [2.63, 0.23, 21.86], [0.0, 2.92, 21.86], [3.04, 2.62, 21.85], [4.99, 5.36, 21.82], [1.03, 1.64, 23.61], [1.63, 4.39, 23.6], [5.28, 0.04, 23.69], [2.67, 2.8, 23.77], [4.39, 3.74, 23.9], [3.67, 1.0, 23.91], [1.64, 4.89, 36.62], [1.11, 3.26, 34.82], [1.64, 4.89, 33.02], [1.11, 3.26, 31.22], [1.63, 4.89, 29.43], [1.06, 3.29, 27.62], [1.66, 4.76, 25.72], [2.72, 2.72, 36.62], [2.18, 1.08, 34.82], [2.72, 2.72, 33.02], [2.18, 1.08, 31.22], [2.72, 2.71, 29.4], [2.14, 1.03, 27.64], [2.74, 2.71, 26.15], [4.86, 3.8, 36.62], [4.33, 2.17, 34.82], [4.86, 3.8, 33.02], [4.33, 2.17, 31.22], [4.86, 3.82, 29.43], [4.39, 2.14, 27.65], [4.75, 3.79, 25.81], [0.57, 1.63, 36.62], [0.04, 5.44, 34.82], [0.57, 1.63, 33.02], [0.04, 5.44, 31.22], [0.58, 1.62, 29.43], [0.04, 5.43, 27.53], [0.7, 1.65, 25.72], [3.79, 0.54, 36.62], [3.25, 4.35, 34.82], [3.79, 0.54, 33.02], [3.25, 4.35, 31.22], [3.8, 0.54, 29.43], [3.26, 4.4, 27.65], [3.75, 0.64, 25.83]], "largest_force_eV_per_A": 0.026}, "notes_on_the_results": {"known_limit": "Against measurements of liquid metals on crystals with a gap, this method's works of separation did worse than predicting no change. They are those of ideal, clean faces, and can be many times the measured ones, above all on diamond, SiC and nitrides. "}, "run_times": ["structure search with the learned potential PET-MAD and D3 (85 atoms): 131 s on 16 vCPUs (Intel Xeon).", "r²SCAN+rVV10 potentials and edges of a bulk crystal in our DFT code (20 atoms): 10 s on 16 vCPUs (AMD EPYC).", "HSE06 band edges of a bulk crystal in our DFT code (20 atoms): 12 s on 60 vCPUs (AMD EPYC).", "r²SCAN+rVV10 relaxation of a slab in our DFT code, 5 runs (35 to 85 atoms): 51 to 1,532 s each on 16 vCPUs (AMD EPYC).", "r²SCAN+rVV10 single point of a slab in our DFT code, 5 runs (35 to 85 atoms): 29 to 574 s each on 16 vCPUs (AMD EPYC, Intel Xeon)."]}